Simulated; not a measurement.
{"material": "P6₃/mmc BN(0001) on I-42d CuAlS₂(101)", "family": "junctions of semiconductors and insulators", "design": {"substrate": "CuAlS2", "film": "BN", "fit": 1}, "method": "One abrupt interface between two stoichiometric slabs in vacuum, at 0 K, with the film strained to the substrate. Indices are on the axes of each space group's standard setting. Each crystal was relaxed beforehand in r²SCAN+rVV10 in VASP. The learned potential PET-MAD ranked its faces and endings, and with D3 chose the arrangement, and but for magnetic metals and some other magnets set the film's thinning and inner displacements and each slab's far face, which DFT holds as they are. r²SCAN+rVV10 in our DFT code (PAW, 480 eV, dipole correction) relaxed up to 6 Å on each side of the interface, and the same atoms of each slab alone, for up to three pairs of endings. The values are those of the pair with the highest work of separation less the cost of its two cuts, which is the potential's less what the bare slabs gain in DFT. Band edges are those of the unstrained bulk crystals in HSE06, plus any spin–orbit shift from r²SCAN in VASP, lined up by the atoms' potentials in each slab's middle, and followed to the interface along any field there.", "check_against_measurements": {"summary": "The valence offsets were compared with published measurements on 103 pairs, whatever face was measured, and the conduction offsets on 40, many of them derived from measured gaps. They were 0.91 and 0.93 eV off (root mean square). Half of the valence offsets were within 0.38 eV, but 19 missed by over 1 eV, and the worst by 3.9 eV. Sorted afterwards, those with a face that is said to be made neutral by a partly filled plane, or with a warning of a field, did no better than predicting no change, and those with a gap of over 6 eV were about 1.2 eV off. The work and the dipole are unchecked. About a fifth of the library was added after this comparison: most of its magnets, ordered alloys and semimetals, every crystal of over 24 atoms, and those with Pr, Nd or a noble gas.", "properties": {"valence offset": {"bar": "missed, with a mean error in a change of 0.92 eV, against a bar of 0.35 and 1.76 for predicting no change", "least_change_taken_as_resolved": "0.95 eV"}, "conduction offset": {"bar": "missed, with a mean error in a change of 0.70 eV, against a bar of 0.35 and 1.42 for predicting no change", "least_change_taken_as_resolved": "0.95 eV"}}}, "known_limit": "Our DFT code often warns that a k-mesh, which is shifted off Γ, lacks the crystal's symmetry. For 107 bulk crystals with that warning, the HSE06 gaps were within 0.1 eV of VASP's. Its effect on the slabs is untested.", "warnings": ["Nothing tests how far the two crystals would react in time, or whether this interface could be grown. Other faces, endings or oxygen contents can give very different values."], "substrate": {"formula": "CuAlS2", "space_group": "I-42d", "lattice_lengths_A": [5.277, 5.277, 10.446], "face": "(101)", "cells_in_the_ending": 1, "outer_planes_before_relaxing": "Cu, S at 0.6 Å, Cu at 1.2 Å, S at 1.8 Å", "on_the_relaxed_bare_face": "each element's outermost atom lies at a depth of 0.0 Å for S, 0.5 Å for Cu and 1.9 Å for Al", "hse06_gap_eV": 3.14, "r2scan_rvv10_gap_without_spin_orbit_coupling_eV": 2.24, "spin_orbit_coupling_included": true, "bare_ionisation_energy_eV": 6.24, "bare_electron_affinity_eV": 3.11}, "film": {"formula": "BN", "space_group": "P6_3/mmc", "lattice_lengths_A": [2.502, 2.502, 6.471], "face": "(0001)", "cells_in_the_ending": 1, "outer_planes_before_relaxing": "BN, BN at 3.2 Å", "on_the_relaxed_bare_face": "each element's outermost atom lies at a depth of 0.0 Å for N and 0.0 Å for B", "note": "The lattice lengths are the unstrained crystal's, and the bare levels the strained film's.", "hse06_gap_eV": 5.52, "r2scan_rvv10_gap_without_spin_orbit_coupling_eV": 4.72, "spin_orbit_coupling_included": false, "bare_ionisation_energy_eV": 6.3, "bare_electron_affinity_eV": 0.78}, "fit": "12 cells of BN(0001) on 2 of CuAlS₂(101), with [5-4-10] along [11-1], in 61.8 Å² and 208 atoms; the film is strained by −1.2% and −3.9% in the plane and −1.5% along its normal", "values": {"valence_offset_eV": -0.31, "conduction_offset_eV": 2.07, "work_of_separation_J_per_m2": 0.26, "shortest_distance_across_A": 3.13, "interface_dipole_eV": -0.25, "alignment": "straddling (type I), with the lower conduction edge in CuAlS₂ and the higher valence edge in CuAlS₂"}, "standard_errors": {"work_of_separation_J_per_m2": 0.02, "valence_offset_eV": 0.21, "conduction_offset_eV": 0.21, "interface_dipole_eV": 0.07, "shortest_distance_across_A": 0.03}, "definitions": {"valence_offset_eV": "The film's valence edge less the substrate's.", "conduction_offset_eV": "The film's conduction edge less the substrate's.", "work_of_separation_J_per_m2": "The energy to part the interface into two relaxed slabs, with the film still strained.", "shortest_distance_across_A": "The shortest distance between an atom of the substrate and one of the film.", "interface_dipole_eV": "How far joining raises the film's levels against the substrate's, from where a common vacuum level puts them.", "standard_errors": "Rough allowances for tied endings, a field in a slab, charge in r²SCAN's bands or a semimetal's gap on the k-mesh. They aren't statistical, and leave out the method's own error."}, "search": ["the learned potential PET-MAD, with D3's dispersion, relaxed 32 placings of 2 pairs of endings, and has a work of separation of 0.28 J/m² for this one", "CuAlS₂ ends, before relaxing and in one cell of its face, in Cu, S at 0.6 Å, Cu at 1.2 Å, S at 1.8 Å", "BN ends, before relaxing and in one cell of its face, in BN, BN at 3.2 Å"], "other_endings": ["in the same DFT with CuAlS₂ ending in S, Al at 0.6 Å, S at 1.1 Å, Al at 1.7 Å, which ranks 0.03 J/m² behind: valence offset +0.10 eV, conduction offset +2.48 eV, dipole −0.11 eV and work of separation 0.23 J/m², with a bare ionisation energy of 6.51 eV for CuAlS₂ and N–S nearest across (its joined cell's furthest atom, of Al, moved 0.74 Å)", "another pair of endings ties with the first, in this ranking or in the potential's alone, so its values could have come first"], "bonding": "shortest distance across 3.13 Å (N–Cu, the film's atom first); contacts within 1.17 times their covalent radii and 0.7 Å of both atoms' shortest: none", "structure": {"cell_A": [[-2.639, 5.852, 0.0], [-7.916, -5.852, 0.0], [0.0, 0.0, 50.4]], "symbols": "S Al S Al S Cu S Cu S Al S Al S Cu S Cu S Al S Al S Cu S Cu S Al S Al S Cu S Cu S Al S Al S Cu S Cu S Al S Al S Cu S Cu S Al S Al S Cu S Cu S Al S Al S Cu S Cu B N B N B N B N B N B N B N B N B N B N B N B N B N B N B N B N B N B N B N B N B N B N B N B N B N B N B N B N B N B N B N B N B N B N B N B N B N B N B N B N B N B N B N B N B N B N B N B N B N B N B N B N B N B N B N B N B N B N B N B N B N B N B N B N B N B N B N B N B N B N B N B N", "substrate_atoms": 64, "positions_from_the_learned_potential_A": [[-3.95, 1.63, 6.65], [-3.05, 3.2, 7.81], [-6.61, -0.67, 7.58], [-7.9, -4.88, 8.29], [-9.14, -3.06, 8.99], [-7.76, -1.28, 9.45], [-3.99, 0.42, 10.1], [-2.68, 2.21, 10.65], [-6.58, -1.85, 11.33], [-2.64, 5.75, 11.88], [-1.28, 1.66, 12.47], [-7.92, -2.43, 13.06], [-9.24, -0.68, 13.61], [-2.64, 1.09, 14.23], [-6.63, -3.0, 14.82], [-2.64, 4.61, 15.41], [-1.32, 0.54, 16.03], [-7.92, -3.57, 16.59], [-9.2, -1.81, 17.18], [-7.92, -0.05, 17.77], [-3.96, 1.7, 18.32], [-2.64, 3.47, 18.94], [-6.62, -0.62, 19.52], [-7.92, -4.72, 20.11], [-9.23, -2.93, 20.72], [-7.9, -1.2, 21.28], [-3.87, 0.59, 21.87], [-2.54, 2.33, 22.56], [-6.46, -1.66, 22.99], [-5.58, 0.46, 23.28], [-1.61, 1.73, 24.46], [-7.97, -2.8, 23.97], [-6.59, -4.23, 6.65], [-5.69, -2.65, 7.81], [-1.33, -0.67, 7.58], [-5.27, 0.97, 8.29], [-6.5, 2.79, 8.99], [-2.48, -1.28, 9.45], [-9.26, 0.42, 10.1], [-5.32, -3.64, 10.65], [-3.95, 4.0, 11.33], [-5.28, -0.1, 11.88], [-6.56, 1.66, 12.47], [-5.28, 3.42, 13.06], [-3.96, -0.68, 13.61], [-7.92, 1.09, 14.23], [-3.99, 2.85, 14.82], [-5.28, -1.24, 15.41], [-6.6, 0.54, 16.03], [-5.28, 2.28, 16.59], [-3.92, -1.81, 17.18], [-2.64, -0.05, 17.77], [-6.6, -4.16, 18.32], [-5.28, -2.38, 18.94], [-1.34, -0.62, 19.53], [-5.27, 1.13, 20.13], [-6.59, 2.92, 20.72], [-2.62, -1.21, 21.3], [-9.16, 0.59, 21.85], [-5.2, -3.53, 22.54], [-3.85, 4.17, 23.03], [-0.29, 0.42, 23.28], [-6.96, 1.7, 24.46], [-5.37, 3.02, 24.0], [-8.88, 0.33, 43.75], [-9.47, -0.97, 43.75], [-9.48, -1.02, 40.47], [-8.9, 0.27, 40.47], [-8.91, 0.31, 37.19], [-9.49, -0.98, 37.19], [-9.49, -0.98, 34.01], [-8.9, 0.31, 34.01], [-8.87, 0.3, 30.84], [-9.45, -0.99, 30.85], [-9.42, -1.08, 27.52], [-8.83, 0.22, 27.62], [-2.95, 4.71, 43.75], [-3.53, 3.42, 43.75], [-3.55, 3.37, 40.47], [-2.96, 4.66, 40.47], [-2.97, 4.7, 37.19], [-3.55, 3.41, 37.19], [-3.55, 3.41, 34.01], [-2.96, 4.7, 34.01], [-2.93, 4.69, 30.75], [-3.52, 3.4, 30.67], [-3.48, 3.32, 27.29], [-2.89, 4.61, 27.35], [-8.44, -4.55, 43.75], [-1.11, 0.01, 43.75], [-1.13, -0.04, 40.47], [-8.46, -4.6, 40.47], [-8.47, -4.57, 37.19], [-1.13, -0.01, 37.19], [-1.13, -0.01, 34.01], [-8.46, -4.57, 34.01], [-8.43, -4.58, 30.81], [-1.1, -0.02, 30.74], [-1.06, -0.09, 27.37], [-8.4, -4.66, 27.56], [-8.66, -2.11, 43.75], [-1.33, 2.45, 43.75], [-1.35, 2.4, 40.47], [-8.68, -2.17, 40.47], [-8.69, -2.13, 37.19], [-1.35, 2.43, 37.19], [-1.35, 2.43, 34.01], [-8.68, -2.13, 34.01], [-8.65, -2.14, 30.84], [-1.32, 2.42, 30.8], [-1.29, 2.34, 27.53], [-8.62, -2.22, 27.59], [-4.93, 3.25, 43.75], [-5.51, 1.96, 43.75], [-5.52, 1.91, 40.47], [-4.94, 3.2, 40.47], [-4.95, 3.24, 37.19], [-5.53, 1.95, 37.19], [-5.53, 1.94, 34.01], [-4.94, 3.23, 34.01], [-4.91, 3.23, 30.63], [-5.5, 1.94, 30.64], [-5.46, 1.85, 27.32], [-4.87, 3.14, 27.18], [-2.51, -0.16, 43.75], [-3.09, -1.45, 43.75], [-3.11, -1.51, 40.47], [-2.52, -0.21, 40.47], [-2.53, -0.18, 37.19], [-3.11, -1.47, 37.19], [-3.11, -1.47, 34.01], [-2.52, -0.18, 34.01], [-2.49, -0.19, 30.66], [-3.08, -1.48, 30.61], [-3.04, -1.56, 27.2], [-2.45, -0.27, 27.24], [-2.73, 2.28, 43.75], [-3.31, 0.99, 43.75], [-3.33, 0.93, 40.47], [-2.74, 2.22, 40.47], [-2.75, 2.26, 37.19], [-3.33, 0.97, 37.19], [-3.33, 0.97, 34.01], [-2.74, 2.26, 34.01], [-2.71, 2.25, 30.7], [-3.29, 0.96, 30.63], [-3.26, 0.88, 27.29], [-2.68, 2.17, 27.44], [-6.9, 1.79, 43.75], [-7.49, 0.5, 43.75], [-7.5, 0.44, 40.47], [-6.92, 1.74, 40.47], [-6.93, 1.77, 37.19], [-7.51, 0.48, 37.19], [-7.51, 0.48, 34.01], [-6.92, 1.77, 34.01], [-6.89, 1.77, 30.72], [-7.47, 0.47, 30.81], [-7.43, 0.39, 27.58], [-6.84, 1.69, 27.56], [-4.49, -1.63, 43.75], [-5.07, -2.92, 43.75], [-5.09, -2.97, 40.47], [-4.5, -1.68, 40.47], [-4.51, -1.64, 37.19], [-5.09, -2.93, 37.19], [-5.09, -2.93, 34.01], [-4.5, -1.64, 34.01], [-4.47, -1.65, 30.67], [-5.06, -2.94, 30.74], [-5.01, -3.02, 27.48], [-4.44, -1.73, 27.3], [-4.71, 0.81, 43.75], [-5.29, -0.48, 43.75], [-5.3, -0.53, 40.47], [-4.72, 0.76, 40.47], [-4.73, 0.8, 37.19], [-5.31, -0.49, 37.19], [-5.31, -0.49, 34.01], [-4.72, 0.8, 34.01], [-4.69, 0.79, 30.64], [-5.27, -0.5, 30.68], [-5.24, -0.59, 27.33], [-4.66, 0.7, 27.24], [-6.46, -3.09, 43.75], [-7.05, -4.38, 43.75], [-7.06, -4.43, 40.47], [-6.48, -3.14, 40.47], [-6.49, -3.1, 37.19], [-7.07, -4.39, 37.19], [-7.07, -4.4, 34.01], [-6.48, -3.11, 34.01], [-6.45, -3.11, 30.82], [-7.04, -4.4, 30.86], [-7.0, -4.49, 27.6], [-6.41, -3.19, 27.58], [-6.68, -0.65, 43.75], [-7.27, -1.94, 43.75], [-7.28, -1.99, 40.47], [-6.7, -0.7, 40.47], [-6.71, -0.67, 37.19], [-7.29, -1.96, 37.19], [-7.29, -1.96, 34.01], [-6.7, -0.67, 34.01], [-6.67, -0.67, 30.78], [-7.25, -1.96, 30.85], [-7.22, -2.05, 27.56], [-6.63, -0.76, 27.5]], "relaxed_positions_A": [[-3.95, 1.63, 6.65], [-3.05, 3.2, 7.81], [-6.61, -0.67, 7.58], [-7.9, -4.88, 8.29], [-9.14, -3.06, 8.99], [-7.76, -1.28, 9.45], [-3.99, 0.42, 10.1], [-2.68, 2.21, 10.65], [-6.58, -1.85, 11.33], [-2.64, 5.75, 11.88], [-1.28, 1.66, 12.47], [-7.92, -2.43, 13.06], [-9.24, -0.68, 13.61], [-2.64, 1.09, 14.23], [-6.63, -3.0, 14.82], [-2.64, 4.61, 15.41], [-1.32, 0.54, 16.03], [-7.92, -3.57, 16.59], [-9.2, -1.81, 17.18], [-7.92, -0.05, 17.77], [-3.96, 1.7, 18.32], [-2.64, 3.47, 18.94], [-6.62, -0.62, 19.52], [-7.92, -4.71, 20.12], [-9.24, -2.93, 20.73], [-7.9, -1.2, 21.29], [-3.88, 0.59, 21.86], [-2.56, 2.33, 22.55], [-6.49, -1.69, 23.01], [-5.55, 0.42, 23.3], [-1.63, 1.67, 24.45], [-7.98, -2.84, 24.02], [-6.59, -4.23, 6.65], [-5.69, -2.65, 7.81], [-1.33, -0.67, 7.58], [-5.27, 0.97, 8.29], [-6.5, 2.79, 8.99], [-2.48, -1.28, 9.45], [-9.26, 0.42, 10.1], [-5.32, -3.64, 10.65], [-3.95, 4.0, 11.33], [-5.28, -0.1, 11.88], [-6.56, 1.66, 12.47], [-5.28, 3.42, 13.06], [-3.96, -0.68, 13.61], [-7.92, 1.09, 14.23], [-3.99, 2.85, 14.82], [-5.28, -1.24, 15.41], [-6.6, 0.54, 16.03], [-5.28, 2.28, 16.59], [-3.92, -1.81, 17.18], [-2.64, -0.05, 17.77], [-6.6, -4.16, 18.32], [-5.28, -2.38, 18.94], [-1.35, -0.62, 19.53], [-5.27, 1.14, 20.13], [-6.59, 2.92, 20.73], [-2.62, -1.21, 21.3], [-9.16, 0.59, 21.84], [-5.2, -3.53, 22.54], [-3.87, 4.14, 23.04], [-0.27, 0.39, 23.28], [-6.96, 1.66, 24.45], [-5.35, 3.0, 24.1], [-8.85, 0.28, 43.76], [-9.44, -1.01, 43.75], [-9.45, -1.07, 40.47], [-8.87, 0.23, 40.47], [-8.88, 0.26, 37.2], [-9.46, -1.03, 37.2], [-9.46, -1.03, 34.01], [-8.87, 0.26, 34.01], [-8.86, 0.3, 30.83], [-9.44, -0.99, 30.82], [-9.43, -1.06, 27.55], [-8.84, 0.23, 27.62], [-2.92, 4.67, 43.76], [-3.5, 3.38, 43.75], [-3.52, 3.32, 40.47], [-2.93, 4.61, 40.47], [-2.94, 4.65, 37.2], [-3.52, 3.36, 37.2], [-3.52, 3.36, 34.01], [-2.94, 4.65, 34.01], [-2.92, 4.69, 30.75], [-3.5, 3.4, 30.68], [-3.49, 3.33, 27.33], [-2.91, 4.62, 27.38], [-8.41, -4.6, 43.76], [-1.08, -0.04, 43.75], [-1.1, -0.09, 40.47], [-8.43, -4.65, 40.47], [-8.44, -4.61, 37.2], [-1.11, -0.05, 37.2], [-1.1, -0.05, 34.01], [-8.43, -4.62, 34.01], [-8.42, -4.58, 30.79], [-1.09, -0.02, 30.73], [-1.08, -0.08, 27.4], [-8.41, -4.65, 27.57], [-8.63, -2.16, 43.76], [-1.3, 2.4, 43.75], [-1.32, 2.35, 40.47], [-8.65, -2.21, 40.47], [-8.66, -2.18, 37.2], [-1.33, 2.39, 37.2], [-1.32, 2.38, 34.01], [-8.65, -2.18, 34.01], [-8.64, -2.14, 30.82], [-1.31, 2.42, 30.79], [-1.3, 2.35, 27.56], [-8.63, -2.21, 27.61], [-4.9, 3.2, 43.76], [-5.48, 1.91, 43.75], [-5.5, 1.86, 40.47], [-4.91, 3.15, 40.47], [-4.92, 3.19, 37.2], [-5.5, 1.9, 37.2], [-5.5, 1.9, 34.01], [-4.91, 3.19, 34.01], [-4.9, 3.22, 30.65], [-5.49, 1.93, 30.67], [-5.48, 1.87, 27.36], [-4.89, 3.15, 27.2], [-2.48, -0.21, 43.76], [-3.06, -1.5, 43.75], [-3.08, -1.55, 40.47], [-2.49, -0.26, 40.47], [-2.5, -0.22, 37.2], [-3.08, -1.52, 37.2], [-3.08, -1.52, 34.01], [-2.5, -0.23, 34.01], [-2.48, -0.19, 30.66], [-3.07, -1.48, 30.62], [-3.06, -1.55, 27.25], [-2.47, -0.25, 27.29], [-2.7, 2.23, 43.76], [-3.28, 0.94, 43.75], [-3.3, 0.89, 40.47], [-2.71, 2.18, 40.47], [-2.72, 2.21, 37.2], [-3.3, 0.92, 37.2], [-3.3, 0.92, 34.01], [-2.72, 2.21, 34.01], [-2.7, 2.25, 30.7], [-3.29, 0.96, 30.64], [-3.28, 0.89, 27.33], [-2.7, 2.18, 27.47], [-6.88, 1.74, 43.76], [-7.46, 0.45, 43.75], [-7.47, 0.4, 40.47], [-6.89, 1.69, 40.47], [-6.9, 1.73, 37.2], [-7.48, 0.44, 37.2], [-7.48, 0.43, 34.01], [-6.89, 1.72, 34.01], [-6.88, 1.76, 30.74], [-7.46, 0.47, 30.81], [-7.45, 0.41, 27.59], [-6.86, 1.7, 27.59], [-4.46, -1.67, 43.76], [-5.04, -2.96, 43.75], [-5.06, -3.02, 40.47], [-4.47, -1.73, 40.47], [-4.48, -1.69, 37.2], [-5.06, -2.98, 37.2], [-5.06, -2.98, 34.01], [-4.47, -1.69, 34.01], [-4.46, -1.65, 30.68], [-5.05, -2.94, 30.75], [-5.03, -3.01, 27.5], [-4.45, -1.72, 27.32], [-4.68, 0.77, 43.76], [-5.26, -0.52, 43.75], [-5.28, -0.58, 40.47], [-4.69, 0.71, 40.47], [-4.7, 0.75, 37.2], [-5.28, -0.54, 37.2], [-5.28, -0.54, 34.01], [-4.69, 0.75, 34.01], [-4.68, 0.79, 30.66], [-5.27, -0.51, 30.7], [-5.26, -0.57, 27.36], [-4.67, 0.72, 27.28], [-6.44, -3.14, 43.76], [-7.02, -4.43, 43.75], [-7.04, -4.48, 40.47], [-6.45, -3.19, 40.47], [-6.46, -3.15, 37.2], [-7.04, -4.44, 37.2], [-7.04, -4.44, 34.01], [-6.45, -3.15, 34.01], [-6.44, -3.11, 30.81], [-7.02, -4.41, 30.84], [-7.01, -4.47, 27.6], [-6.43, -3.18, 27.56], [-6.66, -0.7, 43.76], [-7.24, -1.99, 43.75], [-7.26, -2.04, 40.47], [-6.67, -0.75, 40.47], [-6.68, -0.71, 37.2], [-7.26, -2.0, 37.2], [-7.26, -2.0, 34.01], [-6.67, -0.71, 34.01], [-6.66, -0.68, 30.78], [-7.24, -1.97, 30.83], [-7.23, -2.04, 27.57], [-6.65, -0.74, 27.51]], "largest_force_eV_per_A": 0.036}, "run_times": ["structure search with the learned potential PET-MAD and D3 (208 atoms): 904 s on 16 vCPUs (AMD EPYC).", "r²SCAN+rVV10 potentials and edges of a bulk crystal in our DFT code, 2 runs (4 to 8 atoms): 3 to 6 s each on 16 vCPUs (AMD EPYC).", "HSE06 band edges of a bulk crystal in our DFT code, 2 runs (4 to 8 atoms): 4 to 15 s each on 16 vCPUs (AMD EPYC).", "r²SCAN+rVV10 relaxation of a slab in our DFT code, 5 runs (64 to 208 atoms): 53 to 1,754 s each on 16 vCPUs (AMD EPYC, Intel Xeon).", "r²SCAN+rVV10 single point of a slab in our DFT code, 5 runs (64 to 208 atoms): 17 to 150 s each on 16 vCPUs (AMD EPYC)."]}